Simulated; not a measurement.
{"formula": "LiZrP", "space_group": "I4/mmm", "property": "Bader charges", "method": {"name": "r²SCAN, with Bader's analysis of the density", "program": "our DFT code", "known_error": "In our tests on over 100 crystals, our DFT code's and VASP's mean charges of an element differed by 0.01 e in the median, and by about 0.3 e at most, in perchlorates, where our DFT code's match a calculation with all the electrons."}, "notes": ["A Bader charge is not an oxidation state: in a salt it's usually smaller, and in an alloy it also counts how the atoms share the space.", "Our own script averages the atoms' charges, and gives any maximum of the density on a bond between two like atoms of a non-metal or metalloid to those atoms.", "Electrons between the atoms, as in an electride, count as an atom's unless the density has a maximum there."], "structure": {"cell": {"a": 3.67, "c": 14.254}, "sites": [["Li", "4c", 0, 0.5, 0], ["Zr", "4e", 0, 0, 0.1786], ["P", "4e", 0, 0, 0.3695]], "relaxed_in": "r²SCAN", "starting_structure": "a guess, made by putting other elements into another crystal's structure, and relaxing or resizing it with learned potentials"}, "values": {"mean_charges_e": {"Li": 0.83, "Zr": 1.24, "P": -2.07}, "mean_basin_volumes_Å3": {"Li": 3.4, "Zr": 17.7, "P": 26.9}}, "ground_state": {"method": "r²SCAN", "program": "our DFT code", "energy_above_hull_meV_per_atom": 0, "magnetic_order": "none"}, "run_times": {"this_property": ["Our DFT code, r²SCAN single point with Bader charges (6 atoms, 1,125 k-points): 19 s on 4 vCPUs (Intel Xeon)."]}}